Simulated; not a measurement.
{"series": "Pairs of N on a site of O with a defect between the sites in α-Al2O3, at the charge 0", "what_changes": "the partner", "about": "These values are gathered from the members' own records, and the series may have further members that aren't given here. A pair of members is compared in the methods that have both. The methods disagree on it if two put it in opposite orders, each by more than any stated margin, and it's otherwise too close to tell if one is within that margin. Signs are counted likewise. A percentage is null where the mean size is within the margin. Agreement between methods doesn't show that they're right.", "quantities": [{"quantity": "the relaxation volume, in Å³", "methods_and_checks": ["Plane-wave PAW DFT, from supercells' stresses, with each method on its own lattice. Against measurements, and as a share of their mean size, HSE06 missed the volumes of 12 dopants in Si, Ge, GaAs and diamond by 20% on average, the pressure shifts of 16 levels in Si, Ge, GaAs and InP by 19%, and the traceless dipoles of 6 defects in Si and diamond by 26%, with every clear sign right. Most of those levels' shifts are largely the band's own. No other host was checked, and so no oxide or nitride."], "members": [{"member": "an interstitial Cu", "HSE06": 12.5, "DD-r²SCAN": 12.1, "r²SCAN": 12.7}, {"member": "an interstitial H", "HSE06": 3.5, "DD-r²SCAN": 3.5, "r²SCAN": 3.5, "HSEsol": 3.4}], "agreement": {"margin": 0.7, "all methods": {"on_each_member's_sign": {"agree": 2, "disagree": 0}, "on_each_pair's_order": {"agree": 1, "disagree": 0}}, "DD-r²SCAN against HSE06": {"on_each_member's_sign": {"agree": 2, "disagree": 0}, "on_each_pair's_order": {"agree": 1, "disagree": 0}, "mean_difference": -0.2, "mean_absolute_difference_as_percent_of_the_mean_size": 2.5, "mean_absolute_difference_in_changes_between_members_as_percent_of_their_mean_size": 4.4}, "r²SCAN against HSE06": {"on_each_member's_sign": {"agree": 2, "disagree": 0}, "on_each_pair's_order": {"agree": 1, "disagree": 0}, "mean_difference": 0.1, "mean_absolute_difference_as_percent_of_the_mean_size": 1.2, "mean_absolute_difference_in_changes_between_members_as_percent_of_their_mean_size": 2.2}}}]}